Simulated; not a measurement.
{"series": "A film of polar (Pca2₁) Hf₀.₅Zr₀.₅O₂ (001), 8 cation planes thick, at the polar bulk's lattice, between Ti-ended TiN(111) electrodes, polarised upwards, with one O moved from the film's outermost layer into the electrode", "what_changes": "the defect's depth, from the bottom", "about": "These values are gathered from the members' own records, and the series may have further members that aren't given here. A pair of members is compared in the methods that have both. The methods disagree on it if two put it in opposite orders, each by more than any stated margin, and it's otherwise too close to tell if one is within that margin. Signs are counted likewise. A percentage is null where the mean size is within the margin. Agreement between methods doesn't show that they're right.", "quantities": [{"quantity": "the energy to make the defect, in eV", "methods_and_checks": ["Each is a shorted, periodic stack at 0 K, relaxed in r²SCAN+rVV10 in VASP from one domain, with interfaces that the learned potential PET-MAD proposed. The other methods are single points on that structure. The electrodes are strained onto the film, by amounts and in cells that can differ between members. An alloy is one ordered arrangement. A stack with an electrode of pure Fe, Co or Ni has collinear spin, and any other has no spin, even if it's magnetic. A defect can trade electrons with the electrodes, and a charged one is then a sheet of charge, which can cost more than a dilute one would. Against measurements of which electrode takes more oxygen from Hf₀.₅Zr₀.₅O₂, three of four pairs are in the right order, which just misses our mark. TiN rightly comes before RuO₂, Mo and Pt, but W wrongly comes after Pt, by 0.3 eV (9%). Faces of nearly the same energy can have very different barriers, and the search can miss a lower one. Between HfO₂, Hf₀.₅Zr₀.₅O₂ and ZrO₂ on one electrode, beyond the usual shift between those films, 30% of the barriers differed by over 0.25 eV (14% of their mean), and the worst by 2.5 eV, which can reverse the change on switching. So such a difference may come from the face that was found, and not from the film or electrode."], "members": [{"member": "at the bottom face", "note": "There is one in 79 Å², and the emptied site is -1.4 Å above the bottom cation plane, the atom is -3.9 Å above the bottom cation plane and it has taken the site of one of the electrode's N, so the energy is that of an exchange, and not of an interstitial. It has doubts on large moves of the atoms near its defect.", "r²SCAN+rVV10": 0.32, "PBEsol": 0.35, "LDA": 0.32, "RPBE": 0.36}, {"member": "at the top face", "note": "There is one in 79 Å², and the emptied site is 18.7 Å above the bottom cation plane, the atom is 21.2 Å above the bottom cation plane and it has taken the site of one of the electrode's N, so the energy is that of an exchange, and not of an interstitial. It has doubts on large moves of the atoms near its defect.", "r²SCAN+rVV10": 0.33, "PBEsol": 0.41, "LDA": 0.38, "RPBE": 0.41}], "agreement": {"margin": 0.05, "all methods": {"on_each_member's_sign": {"agree": 2, "disagree": 0}, "on_each_pair's_order": {"agree": 0, "disagree": 0, "too_close_to_tell": 1}}, "PBEsol against r²SCAN+rVV10": {"on_each_member's_sign": {"agree": 2, "disagree": 0}, "on_each_pair's_order": {"agree": 0, "disagree": 0, "too_close_to_tell": 1}, "mean_difference": 0.055, "mean_absolute_difference_as_percent_of_the_mean_size": 16.9, "mean_absolute_difference_in_changes_between_members_as_percent_of_their_mean_size": null}, "LDA against r²SCAN+rVV10": {"on_each_member's_sign": {"agree": 2, "disagree": 0}, "on_each_pair's_order": {"agree": 0, "disagree": 0, "too_close_to_tell": 1}, "mean_difference": 0.025, "mean_absolute_difference_as_percent_of_the_mean_size": 7.7, "mean_absolute_difference_in_changes_between_members_as_percent_of_their_mean_size": null}, "RPBE against r²SCAN+rVV10": {"on_each_member's_sign": {"agree": 2, "disagree": 0}, "on_each_pair's_order": {"agree": 0, "disagree": 0, "too_close_to_tell": 1}, "mean_difference": 0.06, "mean_absolute_difference_as_percent_of_the_mean_size": 18.5, "mean_absolute_difference_in_changes_between_members_as_percent_of_their_mean_size": null}}}]}